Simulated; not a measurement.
{"series": "Thermal ALD on Al₃Ta(110) from TaI5", "what_changes": "the co-reactant", "about": "These values are gathered from the members' own records, and the series may have further members that aren't given here. A pair of members is compared in the methods that have both. The methods disagree on it if two put it in opposite orders, each by more than any stated margin, and it's otherwise too close to tell if one is within that margin. Signs are counted likewise. A percentage is null where the mean size is within the margin. Agreement between methods doesn't show that they're right.", "quantities": [{"quantity": "the lowest temperature at which the film grows, limited or not, in K", "methods_and_checks": ["Our own mean-field simulations of thermal ALD on one face of the film, every 25 °C from 50 to 650 °C, with rate constants from plane-wave DFT: rev-vdW-DF2's structures and vibrations, and each functional's single points. Doses are 10 Pa of the precursor for 2 s and 100 Pa of each co-reactant for 10 s. optB88-vdW is close kin to rev-vdW-DF2, and RPBE has no dispersion, which can give a molecule a false barrier to landing. The model has only the film's own surface and buries free carbon only where a quantity says so, so it can miss the decomposition that ends a real window. It assumes that by-products never return, so that an uphill cycle can run, that a dose of Si or B limits itself, and that just one layer of a compound film can react in a cycle, and mixes freely. It also assumes that H and a co-reactant's own species don't crowd the precursor's, though in DFT's layers they do. Many windows rest on that, so a note gives rev-vdW-DF2's value with shared crowding where it differs. Each cycle has its own list of steps, whose choice can change a carbon-bearing precursor's growth hundreds of times, and decide whether there is any. A full layer can jam, since a step's products need their whole size in it, which can give a false lack of growth. Growth can be very sensitive to those sizes: making one residue 7% smaller cut one cycle's a hundredfold, and giving fragments that differ only in H their own sizes, in place of one, moved some onsets by over 200 K, in several functionals alike. Growth counts as the film's where it's near its composition, the precursor doesn't go on depositing with its residues, and no one foreign solid stays favoured, with over one atom a nm² of its foreign elements on the face, through all the doses (in unlimited growth, the precursor's) of the last cycle, or of most of the last ones where they swing. One usually is after some dose, so a real film may be impure. Growth doesn't count as self-limited where a longer dose of the precursor, or of a co-reactant with Al or Zn, was found to raise the deposit steeply, to several layers. All four functionals put every checked deposition from a halide, a carbonyl or RuO4 too far uphill, by about half of its enthalpy's mean size, so a lack of growth, or etching, may be false even where they agree. This model missed our pass mark against published processes (70% of each outcome right, and temperatures within 50 K, better than guessing their median and 75% in order). So did an earlier version, whose cases guided its changes. It ran at its own doses, on flat faces, and is fitted to no case, but wasn't built blind to any. Growth counted, self-limited or not, at any temperature that the paper tried, unless one foreign solid stayed favoured. The figures are rev-vdW-DF2's. Its new cases are too few for a pass. Of 6 processes that grew the metal, it grew it in 3, but all of those are just old cases with one more dose. In 6 that grew an oxide or a nitride, it grew no metal, but nothing else either. For 7 precursors, its temperatures of decomposition were a mean 219 K from the published ones (42% of the absolute temperature; +162 K with its sign), or 120 K (23%; +40 K) if their carbon can become graphite, against 85 K for guessing their median. Many of the published ones are only upper bounds, and one is disputed. On the old cases, which are no test of the changes, it grew the metal in 19 of the 24 that did (RPBE in 4, and rev-vdW-DF2 in 2 if every adsorbate crowds every other), and wrongly in 3 of the 11 that didn't. It was off by 78 K (16%; +58 K) in 18 lowest reported temperatures of growth, against 47 K for guessing, and by 267 K (50%; +255 K) in 8 of decomposition, or 126 K (24%; +37 K) with graphite, against 86 K. Temperatures outside 50 to 650 °C count as those ends, and without graphite 9 of the 15 precursors didn't decompose below 650 °C. Most of the processes that grew the metal burn the ligands of Ru, Rh or Ir, and none confirms the model's growth from a chloride, or of a silicide or an aluminide. The model also missed our pass mark on published processes for Co, Cu, Ni, Pt, W and four nitrides, with no silicide or aluminide among them. They were listed beforehand, but the model was then changed after runs on closely related cycles, and a few weren't calculated. In rev-vdW-DF2 it grew the metal in 13 of 15 that did (7 if every adsorbate crowds every other, and 4 in RPBE), though two of those were only a Cu precursor's own decomposition. The count stayed at 13 until more of nitrogen's steps were added, which made it 14, but that came after these results had been seen, so the gain is no test. It grew the metal in just 2 of 12 more that had been set aside as poorer tests. It grew a conducting nitride in 2 of 10 that did, and only from 450 °C. Of 28 that gave an oxide, another nitride or nothing, it wrongly grew the conductor in 11 (4 with that crowding), and nothing in 14. With O₂ or O₃ as the only co-reactant, all 12 processes of Co, Cu, Ni and W really gave oxides, but it gave the metal in 7. It was off by a mean 122 K (23% of the absolute temperature; +89 K with its sign) in 11 lowest reported temperatures of growth, most of all on the nitrides, against 79 K for guessing their median. In 11 temperatures of decomposition, many only bounds and none on Cu or Ni, it was off by 264 K (51%; +264 K), or 135 K (26%; +84 K) with graphite, against 66 K. Those figures count as 650 °C the 2 that didn't grow below that, and the 7 that didn't decompose (1 with graphite)."], "members": [{"member": "Al(C2H5)3", "note": "None up to 923 K in rev-vdW-DF2, r²SCAN+rVV10, optB88-vdW and RPBE. With shared crowding, 473 K. Any metal from the precursor by itself grows at this compound face's rates, though it would soon cover the face, so such growth may be false. AlI or TaI4 leaves as fast as its vapour pressure in the model allows at 150 to 225 °C in rev-vdW-DF2; 125 to 200 °C in r²SCAN+rVV10; 200 to 275 °C in optB88-vdW. That rate is an upper bound, and the pressure can be several powers of ten off, so any etching, onset or end of growth there is unsure. In rev-vdW-DF2 TaI5's dose is over 10,000 times its vapour pressure at 50 °C, so it would probably just condense there. The model doesn't let it, so any growth there may be false. Whether the film grows up to 400 °C in rev-vdW-DF2 is reversed if a metal atom can join or leave the film with one halogen, as at a kink. In rev-vdW-DF2 at 225 to 400 °C a dose converts or removes nearly all of the main solid in the one layer within reach, so with a deeper reach it might go on."}, {"member": "Al(CH3)2Cl and then H2", "note": "None up to 923 K in rev-vdW-DF2 and optB88-vdW. Any metal from the precursor by itself grows at this compound face's rates, though it would soon cover the face, so such growth may be false. TaI4 leaves as fast as its vapour pressure in the model allows at 150 to 175 °C in rev-vdW-DF2; 125 to 175 °C in r²SCAN+rVV10; 200 to 250 °C in optB88-vdW. That rate is an upper bound, and the pressure can be several powers of ten off, so any etching, onset or end of growth there is unsure. In rev-vdW-DF2 TaI5's dose is over 10,000 times its vapour pressure at 50 °C, so it would probably just condense there. The model doesn't let it, so any growth there may be false. In rev-vdW-DF2 at 300 to 400 °C a dose converts or removes nearly all of the main solid in the one layer within reach, so with a deeper reach it might go on. Near or below the simulated amounts of Cl*, DFT's layers rebuild the face or react, so their saturation is unsure, and a real face may go on reacting.", "r²SCAN+rVV10": 623.0, "RPBE": 598.0}, {"member": "Al(CH3)3", "note": "None up to 923 K in r²SCAN+rVV10 and RPBE. With shared crowding, 673 K. Any metal from the precursor by itself grows at this compound face's rates, though it would soon cover the face, so such growth may be false. TaI4 leaves as fast as its vapour pressure in the model allows at 150 to 175 °C in rev-vdW-DF2; 125 to 175 °C in r²SCAN+rVV10; 200 to 250 °C in optB88-vdW. That rate is an upper bound, and the pressure can be several powers of ten off, so any etching, onset or end of growth there is unsure. In rev-vdW-DF2 TaI5's dose is over 10,000 times its vapour pressure at 50 °C, so it would probably just condense there. The model doesn't let it, so any growth there may be false. In rev-vdW-DF2 at 250 to 400 °C a dose converts or removes nearly all of the main solid in the one layer within reach, so with a deeper reach it might go on.", "rev-vdW-DF2": 598.0, "optB88-vdW": 648.0}, {"member": "Al(CH3)3 and then H2", "note": "None up to 923 K in optB88-vdW and RPBE. Any metal from the precursor by itself grows at this compound face's rates, though it would soon cover the face, so such growth may be false. TaI4 leaves as fast as its vapour pressure in the model allows at 150 to 175 °C in rev-vdW-DF2; 125 to 175 °C in r²SCAN+rVV10; 200 to 250 °C in optB88-vdW. That rate is an upper bound, and the pressure can be several powers of ten off, so any etching, onset or end of growth there is unsure. In rev-vdW-DF2 TaI5's dose is over 10,000 times its vapour pressure at 50 °C, so it would probably just condense there. The model doesn't let it, so any growth there may be false. In rev-vdW-DF2 at 300 to 400 °C a dose converts or removes nearly all of the main solid in the one layer within reach, so with a deeper reach it might go on.", "rev-vdW-DF2": 898.0, "r²SCAN+rVV10": 673.0}, {"member": "Al(CH3CH(CH2)CH3)3", "note": "None up to 923 K in rev-vdW-DF2, r²SCAN+rVV10, optB88-vdW and RPBE. Any metal from the precursor by itself grows at this compound face's rates, though it would soon cover the face, so such growth may be false. AlI or TaI4 leaves as fast as its vapour pressure in the model allows at 150 to 225 °C in rev-vdW-DF2; 125 to 200 °C in r²SCAN+rVV10; 175 to 275 °C in optB88-vdW. That rate is an upper bound, and the pressure can be several powers of ten off, so any etching, onset or end of growth there is unsure. In rev-vdW-DF2 TaI5's dose is over 10,000 times its vapour pressure at 50 °C, so it would probably just condense there. The model doesn't let it, so any growth there may be false. In rev-vdW-DF2 at 225 to 400 °C a dose converts or removes nearly all of the main solid in the one layer within reach, so with a deeper reach it might go on. Near or below the simulated amounts of H*, DFT's layers rebuild the face or react, so their saturation is unsure, and a real face may go on reacting."}, {"member": "Al(N(CH3)2)3 and then H2", "note": "None up to 923 K in rev-vdW-DF2, r²SCAN+rVV10, optB88-vdW and RPBE. In r²SCAN+rVV10 and optB88-vdW it may lie at a temperature above 673 K whose equations couldn't be integrated. With shared crowding, 723 K. The cycles already deposit from 598 K in rev-vdW-DF2 (solid TaN) and 648 K in optB88-vdW (solid TaN), and only the favouring of that solid keeps this from counting. How much of it would form wasn't calculated. Any metal from the precursor by itself grows at this compound face's rates, though it would soon cover the face, so such growth may be false. TaI4 leaves as fast as its vapour pressure in the model allows at 150 to 175 °C in rev-vdW-DF2; 125 to 175 °C in r²SCAN+rVV10; 175 to 250 °C in optB88-vdW. That rate is an upper bound, and the pressure can be several powers of ten off, so any etching, onset or end of growth there is unsure. In rev-vdW-DF2 TaI5's dose is over 10,000 times its vapour pressure at 50 °C, so it would probably just condense there. The model doesn't let it, so any growth there may be false. In rev-vdW-DF2 at 275 to 400 °C a dose converts or removes nearly all of the main solid in the one layer within reach, so with a deeper reach it might go on. Near or below the simulated amounts of N*, DFT's layers rebuild the face or react, so their saturation is unsure, and a real face may go on reacting."}, {"member": "AlCl3 and then H2", "note": "None up to 923 K in rev-vdW-DF2, r²SCAN+rVV10, optB88-vdW and RPBE. Any metal from the precursor by itself grows at this compound face's rates, though it would soon cover the face, so such growth may be false. TaI4 leaves as fast as its vapour pressure in the model allows at 150 °C in rev-vdW-DF2; 125 to 150 °C in r²SCAN+rVV10; 200 to 250 °C in optB88-vdW. That rate is an upper bound, and the pressure can be several powers of ten off, so any etching, onset or end of growth there is unsure. In rev-vdW-DF2 TaI5's dose is over 10,000 times its vapour pressure at 50 °C, so it would probably just condense there. The model doesn't let it, so any growth there may be false. Near or below the simulated amounts of Cl*, DFT's layers rebuild the face or react, so their saturation is unsure, and a real face may go on reacting."}, {"member": "AlH(CH3)2", "note": "None up to 923 K in r²SCAN+rVV10. With shared crowding, none. The cycles already deposit from 448 K in rev-vdW-DF2 (solid TaC), and only the favouring of that solid keeps this from counting. How much of it would form wasn't calculated. Any metal from the precursor by itself grows at this compound face's rates, though it would soon cover the face, so such growth may be false. TaI4 leaves as fast as its vapour pressure in the model allows at 150 to 225 °C in rev-vdW-DF2; 125 to 200 °C in r²SCAN+rVV10; 200 to 275 °C in optB88-vdW. That rate is an upper bound, and the pressure can be several powers of ten off, so any etching, onset or end of growth there is unsure. In rev-vdW-DF2 TaI5's dose is over 10,000 times its vapour pressure at 50 °C, so it would probably just condense there. The model doesn't let it, so any growth there may be false. In rev-vdW-DF2 at 200 to 400 °C a dose converts or removes nearly all of the main solid in the one layer within reach, so with a deeper reach it might go on.", "rev-vdW-DF2": 473.0, "optB88-vdW": 498.0, "RPBE": 473.0}, {"member": "AlH3(N(CH3)3)", "note": "None up to 923 K in rev-vdW-DF2, r²SCAN+rVV10 and optB88-vdW. With shared crowding, 423 K. Any metal from the precursor by itself grows at this compound face's rates, though it would soon cover the face, so such growth may be false. No calculated solid limits how fast AlH3, AlH2I and AlHI2 can leave, so that volatility is assumed. TaI4 leaves as fast as its vapour pressure in the model allows at 150 to 225 °C in rev-vdW-DF2; 125 to 150 °C in r²SCAN+rVV10; 200 to 275 °C in optB88-vdW. That rate is an upper bound, and the pressure can be several powers of ten off, so any etching, onset or end of growth there is unsure. In rev-vdW-DF2 TaI5's dose is over 10,000 times its vapour pressure at 50 °C, so it would probably just condense there. The model doesn't let it, so any growth there may be false. Whether the film grows up to 400 °C in rev-vdW-DF2 is reversed if a metal atom can join or leave the film with one halogen, as at a kink. In rev-vdW-DF2 at 225 to 400 °C a dose converts or removes nearly all of the main solid in the one layer within reach, so with a deeper reach it might go on. Near or below the simulated amounts of H*, DFT's layers rebuild the face or react, so their saturation is unsure, and a real face may go on reacting.", "RPBE": 398.0}, {"member": "AlI3 and then H2", "note": "None up to 923 K in rev-vdW-DF2, r²SCAN+rVV10, optB88-vdW and RPBE. Any metal from the precursor by itself grows at this compound face's rates, though it would soon cover the face, so such growth may be false. TaI4 leaves as fast as its vapour pressure in the model allows at 150 to 175 °C in rev-vdW-DF2; 125 to 150 °C in r²SCAN+rVV10; 175 to 250 °C in optB88-vdW. That rate is an upper bound, and the pressure can be several powers of ten off, so any etching, onset or end of growth there is unsure. In rev-vdW-DF2 TaI5's dose is over 10,000 times its vapour pressure at 50 °C, so it would probably just condense there. The model doesn't let it, so any growth there may be false."}], "agreement": {"all methods but RPBE": {"on_each_member's_sign": {"agree": 3, "disagree": 0}, "on_each_pair's_order": {"agree": 1, "disagree": 0}}, "all methods": {"on_each_member's_sign": {"agree": 4, "disagree": 0}, "on_each_pair's_order": {"agree": 1, "disagree": 0}}, "optB88-vdW against rev-vdW-DF2": {"on_each_member's_sign": {"agree": 2, "disagree": 0}, "on_each_pair's_order": {"agree": 1, "disagree": 0}, "mean_difference": 37.5, "mean_absolute_difference_as_percent_of_the_mean_size": 7.0, "mean_absolute_difference_in_changes_between_members_as_percent_of_their_mean_size": 20.0}}}, {"quantity": "the width of the film's window of self-limited growth up to 400 °C, in K (25 for each temperature in it)", "methods_and_checks": ["Our own mean-field simulations of thermal ALD on one face of the film, every 25 °C from 50 to 650 °C, with rate constants from plane-wave DFT: rev-vdW-DF2's structures and vibrations, and each functional's single points. Doses are 10 Pa of the precursor for 2 s and 100 Pa of each co-reactant for 10 s. optB88-vdW is close kin to rev-vdW-DF2, and RPBE has no dispersion, which can give a molecule a false barrier to landing. The model has only the film's own surface and buries free carbon only where a quantity says so, so it can miss the decomposition that ends a real window. It assumes that by-products never return, so that an uphill cycle can run, that a dose of Si or B limits itself, and that just one layer of a compound film can react in a cycle, and mixes freely. It also assumes that H and a co-reactant's own species don't crowd the precursor's, though in DFT's layers they do. Many windows rest on that, so a note gives rev-vdW-DF2's value with shared crowding where it differs. Each cycle has its own list of steps, whose choice can change a carbon-bearing precursor's growth hundreds of times, and decide whether there is any. A full layer can jam, since a step's products need their whole size in it, which can give a false lack of growth. Growth can be very sensitive to those sizes: making one residue 7% smaller cut one cycle's a hundredfold, and giving fragments that differ only in H their own sizes, in place of one, moved some onsets by over 200 K, in several functionals alike. Growth counts as the film's where it's near its composition, the precursor doesn't go on depositing with its residues, and no one foreign solid stays favoured, with over one atom a nm² of its foreign elements on the face, through all the doses (in unlimited growth, the precursor's) of the last cycle, or of most of the last ones where they swing. One usually is after some dose, so a real film may be impure. Growth doesn't count as self-limited where a longer dose of the precursor, or of a co-reactant with Al or Zn, was found to raise the deposit steeply, to several layers. All four functionals put every checked deposition from a halide, a carbonyl or RuO4 too far uphill, by about half of its enthalpy's mean size, so a lack of growth, or etching, may be false even where they agree. This model missed our pass mark against published processes (70% of each outcome right, and temperatures within 50 K, better than guessing their median and 75% in order). So did an earlier version, whose cases guided its changes. It ran at its own doses, on flat faces, and is fitted to no case, but wasn't built blind to any. Growth counted, self-limited or not, at any temperature that the paper tried, unless one foreign solid stayed favoured. The figures are rev-vdW-DF2's. Its new cases are too few for a pass. Of 6 processes that grew the metal, it grew it in 3, but all of those are just old cases with one more dose. In 6 that grew an oxide or a nitride, it grew no metal, but nothing else either. For 7 precursors, its temperatures of decomposition were a mean 219 K from the published ones (42% of the absolute temperature; +162 K with its sign), or 120 K (23%; +40 K) if their carbon can become graphite, against 85 K for guessing their median. Many of the published ones are only upper bounds, and one is disputed. On the old cases, which are no test of the changes, it grew the metal in 19 of the 24 that did (RPBE in 4, and rev-vdW-DF2 in 2 if every adsorbate crowds every other), and wrongly in 3 of the 11 that didn't. It was off by 78 K (16%; +58 K) in 18 lowest reported temperatures of growth, against 47 K for guessing, and by 267 K (50%; +255 K) in 8 of decomposition, or 126 K (24%; +37 K) with graphite, against 86 K. Temperatures outside 50 to 650 °C count as those ends, and without graphite 9 of the 15 precursors didn't decompose below 650 °C. Most of the processes that grew the metal burn the ligands of Ru, Rh or Ir, and none confirms the model's growth from a chloride, or of a silicide or an aluminide. The model also missed our pass mark on published processes for Co, Cu, Ni, Pt, W and four nitrides, with no silicide or aluminide among them. They were listed beforehand, but the model was then changed after runs on closely related cycles, and a few weren't calculated. In rev-vdW-DF2 it grew the metal in 13 of 15 that did (7 if every adsorbate crowds every other, and 4 in RPBE), though two of those were only a Cu precursor's own decomposition. The count stayed at 13 until more of nitrogen's steps were added, which made it 14, but that came after these results had been seen, so the gain is no test. It grew the metal in just 2 of 12 more that had been set aside as poorer tests. It grew a conducting nitride in 2 of 10 that did, and only from 450 °C. Of 28 that gave an oxide, another nitride or nothing, it wrongly grew the conductor in 11 (4 with that crowding), and nothing in 14. With O₂ or O₃ as the only co-reactant, all 12 processes of Co, Cu, Ni and W really gave oxides, but it gave the metal in 7. It was off by a mean 122 K (23% of the absolute temperature; +89 K with its sign) in 11 lowest reported temperatures of growth, most of all on the nitrides, against 79 K for guessing their median. In 11 temperatures of decomposition, many only bounds and none on Cu or Ni, it was off by 264 K (51%; +264 K), or 135 K (26%; +84 K) with graphite, against 66 K. Those figures count as 650 °C the 2 that didn't grow below that, and the 7 that didn't decompose (1 with graphite)."], "members": [{"member": "Al(C2H5)3", "note": "Any metal from the precursor by itself grows at this compound face's rates, though it would soon cover the face, so such growth may be false. AlI or TaI4 leaves as fast as its vapour pressure in the model allows at 150 to 225 °C in rev-vdW-DF2; 125 to 200 °C in r²SCAN+rVV10; 200 to 275 °C in optB88-vdW. That rate is an upper bound, and the pressure can be several powers of ten off, so any etching, onset or end of growth there is unsure. In rev-vdW-DF2 TaI5's dose is over 10,000 times its vapour pressure at 50 °C, so it would probably just condense there. The model doesn't let it, so any growth there may be false. Whether the film grows up to 400 °C in rev-vdW-DF2 is reversed if a metal atom can join or leave the film with one halogen, as at a kink. In rev-vdW-DF2 at 225 to 400 °C a dose converts or removes nearly all of the main solid in the one layer within reach, so with a deeper reach it might go on.", "rev-vdW-DF2": 0.0, "r²SCAN+rVV10": 0.0, "optB88-vdW": 0.0, "RPBE": 0.0}, {"member": "Al(CH3)2Cl and then H2", "note": "Any metal from the precursor by itself grows at this compound face's rates, though it would soon cover the face, so such growth may be false. TaI4 leaves as fast as its vapour pressure in the model allows at 150 to 175 °C in rev-vdW-DF2; 125 to 175 °C in r²SCAN+rVV10; 200 to 250 °C in optB88-vdW. That rate is an upper bound, and the pressure can be several powers of ten off, so any etching, onset or end of growth there is unsure. In rev-vdW-DF2 TaI5's dose is over 10,000 times its vapour pressure at 50 °C, so it would probably just condense there. The model doesn't let it, so any growth there may be false. In rev-vdW-DF2 at 300 to 400 °C a dose converts or removes nearly all of the main solid in the one layer within reach, so with a deeper reach it might go on. Near or below the simulated amounts of Cl*, DFT's layers rebuild the face or react, so their saturation is unsure, and a real face may go on reacting.", "rev-vdW-DF2": 0.0, "r²SCAN+rVV10": 75.0, "optB88-vdW": 0.0, "RPBE": 0.0}, {"member": "Al(CH3)3", "note": "Any metal from the precursor by itself grows at this compound face's rates, though it would soon cover the face, so such growth may be false. TaI4 leaves as fast as its vapour pressure in the model allows at 150 to 175 °C in rev-vdW-DF2; 125 to 175 °C in r²SCAN+rVV10; 200 to 250 °C in optB88-vdW. That rate is an upper bound, and the pressure can be several powers of ten off, so any etching, onset or end of growth there is unsure. In rev-vdW-DF2 TaI5's dose is over 10,000 times its vapour pressure at 50 °C, so it would probably just condense there. The model doesn't let it, so any growth there may be false. In rev-vdW-DF2 at 250 to 400 °C a dose converts or removes nearly all of the main solid in the one layer within reach, so with a deeper reach it might go on.", "rev-vdW-DF2": 0.0, "r²SCAN+rVV10": 0.0, "optB88-vdW": 0.0, "RPBE": 0.0}, {"member": "Al(CH3)3 and then H2", "note": "Any metal from the precursor by itself grows at this compound face's rates, though it would soon cover the face, so such growth may be false. TaI4 leaves as fast as its vapour pressure in the model allows at 150 to 175 °C in rev-vdW-DF2; 125 to 175 °C in r²SCAN+rVV10; 200 to 250 °C in optB88-vdW. That rate is an upper bound, and the pressure can be several powers of ten off, so any etching, onset or end of growth there is unsure. In rev-vdW-DF2 TaI5's dose is over 10,000 times its vapour pressure at 50 °C, so it would probably just condense there. The model doesn't let it, so any growth there may be false. In rev-vdW-DF2 at 300 to 400 °C a dose converts or removes nearly all of the main solid in the one layer within reach, so with a deeper reach it might go on.", "rev-vdW-DF2": 0.0, "optB88-vdW": 0.0, "RPBE": 0.0}, {"member": "Al(CH3CH(CH2)CH3)3", "note": "Any metal from the precursor by itself grows at this compound face's rates, though it would soon cover the face, so such growth may be false. AlI or TaI4 leaves as fast as its vapour pressure in the model allows at 150 to 225 °C in rev-vdW-DF2; 125 to 200 °C in r²SCAN+rVV10; 175 to 275 °C in optB88-vdW. That rate is an upper bound, and the pressure can be several powers of ten off, so any etching, onset or end of growth there is unsure. In rev-vdW-DF2 TaI5's dose is over 10,000 times its vapour pressure at 50 °C, so it would probably just condense there. The model doesn't let it, so any growth there may be false. In rev-vdW-DF2 at 225 to 400 °C a dose converts or removes nearly all of the main solid in the one layer within reach, so with a deeper reach it might go on. Near or below the simulated amounts of H*, DFT's layers rebuild the face or react, so their saturation is unsure, and a real face may go on reacting.", "rev-vdW-DF2": 0.0, "r²SCAN+rVV10": 0.0, "optB88-vdW": 0.0, "RPBE": 0.0}, {"member": "Al(N(CH3)2)3 and then H2", "note": "Any metal from the precursor by itself grows at this compound face's rates, though it would soon cover the face, so such growth may be false. TaI4 leaves as fast as its vapour pressure in the model allows at 150 to 175 °C in rev-vdW-DF2; 125 to 175 °C in r²SCAN+rVV10; 175 to 250 °C in optB88-vdW. That rate is an upper bound, and the pressure can be several powers of ten off, so any etching, onset or end of growth there is unsure. In rev-vdW-DF2 TaI5's dose is over 10,000 times its vapour pressure at 50 °C, so it would probably just condense there. The model doesn't let it, so any growth there may be false. In rev-vdW-DF2 at 275 to 400 °C a dose converts or removes nearly all of the main solid in the one layer within reach, so with a deeper reach it might go on. Near or below the simulated amounts of N*, DFT's layers rebuild the face or react, so their saturation is unsure, and a real face may go on reacting.", "rev-vdW-DF2": 0.0, "r²SCAN+rVV10": 0.0, "optB88-vdW": 0.0, "RPBE": 0.0}, {"member": "AlCl3 and then H2", "note": "Any metal from the precursor by itself grows at this compound face's rates, though it would soon cover the face, so such growth may be false. TaI4 leaves as fast as its vapour pressure in the model allows at 150 °C in rev-vdW-DF2; 125 to 150 °C in r²SCAN+rVV10; 200 to 250 °C in optB88-vdW. That rate is an upper bound, and the pressure can be several powers of ten off, so any etching, onset or end of growth there is unsure. In rev-vdW-DF2 TaI5's dose is over 10,000 times its vapour pressure at 50 °C, so it would probably just condense there. The model doesn't let it, so any growth there may be false. Near or below the simulated amounts of Cl*, DFT's layers rebuild the face or react, so their saturation is unsure, and a real face may go on reacting.", "rev-vdW-DF2": 0.0, "r²SCAN+rVV10": 0.0, "optB88-vdW": 0.0, "RPBE": 0.0}, {"member": "AlH(CH3)2", "note": "Any metal from the precursor by itself grows at this compound face's rates, though it would soon cover the face, so such growth may be false. TaI4 leaves as fast as its vapour pressure in the model allows at 150 to 225 °C in rev-vdW-DF2; 125 to 200 °C in r²SCAN+rVV10; 200 to 275 °C in optB88-vdW. That rate is an upper bound, and the pressure can be several powers of ten off, so any etching, onset or end of growth there is unsure. In rev-vdW-DF2 TaI5's dose is over 10,000 times its vapour pressure at 50 °C, so it would probably just condense there. The model doesn't let it, so any growth there may be false. In rev-vdW-DF2 at 200 to 400 °C a dose converts or removes nearly all of the main solid in the one layer within reach, so with a deeper reach it might go on.", "rev-vdW-DF2": 0.0, "r²SCAN+rVV10": 0.0, "optB88-vdW": 0.0}, {"member": "AlH3(N(CH3)3)", "note": "Any metal from the precursor by itself grows at this compound face's rates, though it would soon cover the face, so such growth may be false. No calculated solid limits how fast AlH3, AlH2I and AlHI2 can leave, so that volatility is assumed. TaI4 leaves as fast as its vapour pressure in the model allows at 150 to 225 °C in rev-vdW-DF2; 125 to 150 °C in r²SCAN+rVV10; 200 to 275 °C in optB88-vdW. That rate is an upper bound, and the pressure can be several powers of ten off, so any etching, onset or end of growth there is unsure. In rev-vdW-DF2 TaI5's dose is over 10,000 times its vapour pressure at 50 °C, so it would probably just condense there. The model doesn't let it, so any growth there may be false. Whether the film grows up to 400 °C in rev-vdW-DF2 is reversed if a metal atom can join or leave the film with one halogen, as at a kink. In rev-vdW-DF2 at 225 to 400 °C a dose converts or removes nearly all of the main solid in the one layer within reach, so with a deeper reach it might go on. Near or below the simulated amounts of H*, DFT's layers rebuild the face or react, so their saturation is unsure, and a real face may go on reacting.", "rev-vdW-DF2": 0.0, "r²SCAN+rVV10": 0.0, "optB88-vdW": 0.0, "RPBE": 0.0}, {"member": "AlI3 and then H2", "note": "Any metal from the precursor by itself grows at this compound face's rates, though it would soon cover the face, so such growth may be false. TaI4 leaves as fast as its vapour pressure in the model allows at 150 to 175 °C in rev-vdW-DF2; 125 to 150 °C in r²SCAN+rVV10; 175 to 250 °C in optB88-vdW. That rate is an upper bound, and the pressure can be several powers of ten off, so any etching, onset or end of growth there is unsure. In rev-vdW-DF2 TaI5's dose is over 10,000 times its vapour pressure at 50 °C, so it would probably just condense there. The model doesn't let it, so any growth there may be false.", "rev-vdW-DF2": 0.0, "r²SCAN+rVV10": 0.0, "optB88-vdW": 0.0, "RPBE": 0.0}]}]}